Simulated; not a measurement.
{"material": "Fm-3m PbSe(100) on Fd-3m ZnGa₂O₄(100)", "family": "junctions of semiconductors and insulators", "design": {"substrate": "ZnGa2O4", "film": "PbSe", "fit": 1}, "method": "One abrupt interface between two stoichiometric slabs in vacuum, at 0 K, with the film strained to the substrate. Indices are on the axes of each space group's standard setting. Each crystal was relaxed beforehand in r²SCAN+rVV10 in VASP. The learned potential PET-MAD ranked its faces and endings, and with D3 chose the arrangement, and but for magnetic metals and some other magnets set the film's thinning and inner displacements and each slab's far face, which DFT holds as they are. r²SCAN+rVV10 in our DFT code (PAW, 480 eV, dipole correction) relaxed up to 6 Å on each side of the interface, and the same atoms of each slab alone, for up to three pairs of endings. The values are those of the pair with the highest work of separation less the cost of its two cuts, which is the potential's less what the bare slabs gain in DFT. That pair's bare substrate is then looked up in a table, made once beforehand, of the slabs that this library's calculations relaxed for the same cut of that face. The lowest in the same cell and on the same k-mesh is taken, unless one on another mesh, or in a smaller cell that tiles this one, is clearly lower. Any with more paired anions is passed over. The table's slab is run as it stands, in this cell and on this k-mesh, and here it's 0.52 J/m² lower than the search's own. So the work of separation, the substrate's bare levels and the dipole are that slab's. The bare film is the search's own, and may not be its lowest. The field that carries the joined cell's band edges to the interface is still fitted with the search's own slab. Band edges are those of the unstrained bulk crystals in HSE06, plus any spin–orbit shift, lined up by the atoms' potentials in each slab's middle, and followed to the interface along any field there. The spin–orbit shifts of PbSe are HSE06's own, on that build. They're how far the whole zone's edges move, against the mean potential, when the coupling is turned on. The spin–orbit shifts of ZnGa₂O₄ are from r²SCAN in VASP. For ZnGa₂O₄, VASP's first run ended with a residual of over 0.02 in its density, so the shifts are a second's, which left the kinetic energy's density unmixed.", "check_against_measurements": {"summary": "The valence offsets were compared with published measurements on 103 pairs, whatever face was measured, and the conduction offsets on 40, many of them derived from measured gaps. They were 0.91 and 0.93 eV off (root mean square). Half of the valence offsets were within 0.38 eV, but 19 missed by over 1 eV, and the worst by 3.9 eV. Sorted afterwards, those with a face that is said to be made neutral by a partly filled plane, or with a warning of a field, did no better than predicting no change, and those with a gap of over 6 eV were about 1.2 eV off. The work and the dipole are unchecked. About a fifth of the library was added after this comparison: most of its magnets, ordered alloys and semimetals, every crystal of over 24 atoms, and those with Pr, Nd or a noble gas.", "properties": {"valence offset": {"bar": "missed, with a mean error in a change of 0.92 eV, against a bar of 0.35 and 1.76 for predicting no change", "least_change_taken_as_resolved": "0.95 eV"}, "conduction offset": {"bar": "missed, with a mean error in a change of 0.70 eV, against a bar of 0.35 and 1.42 for predicting no change", "least_change_taken_as_resolved": "0.95 eV"}}}, "known_limit": "Our DFT code often warns that a k-mesh, which is shifted off Γ, lacks the crystal's symmetry. For 107 bulk crystals with that warning, the HSE06 gaps were within 0.1 eV of VASP's. Its effect on the slabs is untested.", "warnings": ["Nothing tests how far the two crystals would react in time, or whether this interface could be grown. Other faces, endings or oxygen contents can give very different values."], "caution": "Some of these results are doubtful; see the notes after them.", "substrate": {"formula": "ZnGa2O4", "space_group": "Fd-3m", "lattice_lengths_A": [8.322, 8.322, 8.322], "face": "(100)", "cells_in_the_ending": 1, "outer_planes_before_relaxing": "GaO₂, Zn at 1.1 Å, Ga₂O₄ at 2.2 Å (the cut goes through a plane of Ga₂O₄, and leaves it partly filled, with GaO₂)", "on_the_relaxed_bare_face": "each element's outermost atom lies at a depth of 0.0 Å for O, 1.1 Å for Ga and 1.4 Å for Zn", "hse06_gap_eV": 4.41, "r2scan_rvv10_gap_without_spin_orbit_coupling_eV": 3.2, "spin_orbit_coupling_included": true, "bare_ionisation_energy_eV": 8.93, "bare_electron_affinity_eV": 4.51}, "film": {"formula": "PbSe", "space_group": "Fm-3m", "lattice_lengths_A": [6.145, 6.145, 6.145], "face": "(100)", "cells_in_the_ending": 1, "outer_planes_before_relaxing": "PbSe, PbSe at 3.1 Å", "on_the_relaxed_bare_face": "each element's outermost atom lies at a depth of 0.0 Å for Se and 0.0 Å for Pb", "note": "The lattice lengths are the unstrained crystal's, and the bare levels the strained film's.", "hse06_gap_eV": 0.15, "r2scan_rvv10_gap_without_spin_orbit_coupling_eV": 0.57, "spin_orbit_coupling_included": true, "bare_ionisation_energy_eV": 4.34, "bare_electron_affinity_eV": 4.19}, "fit": "2 cells of PbSe(100) on 1 of ZnGa₂O₄(100), with [010] along [011], in 34.6 Å² and 95 atoms; the film is strained by −4.2% and −4.2% in the plane and +1.1% along its normal", "values": {"valence_offset_eV": null, "conduction_offset_eV": null, "work_of_separation_J_per_m2": null, "shortest_distance_across_A": null, "interface_dipole_eV": null, "alignment": null}, "standard_errors": {}, "definitions": {"valence_offset_eV": "The film's valence edge less the substrate's.", "conduction_offset_eV": "The film's conduction edge less the substrate's.", "work_of_separation_J_per_m2": "The energy to part the interface into two relaxed slabs, with the film still strained.", "shortest_distance_across_A": "The shortest distance between an atom of the substrate and one of the film.", "interface_dipole_eV": "How far joining raises the film's levels against the substrate's, from where a common vacuum level puts them."}, "search": ["ZnGa₂O₄ ends, before relaxing and in one cell of its face, in GaO₂, Zn at 1.1 Å, Ga₂O₄ at 2.2 Å (the cut goes through a plane of Ga₂O₄, and leaves it partly filled, with GaO₂)", "PbSe ends, before relaxing and in one cell of its face, in PbSe, PbSe at 3.1 Å"], "other_endings": null, "bonding": null, "structure": {"cell_A": [[5.885, 0.0, 0.0], [0.0, 5.885, 0.0], [0.0, 0.0, 57.6]], "symbols": "O Ga O Zn O O Ga Ga O O Zn O O Ga Ga O O Zn O O Ga Ga O O Zn O O Ga Ga O O Zn O O Ga Ga O O Zn O O Ga Ga O O Zn O O Ga Ga O O Zn O O Ga Ga O O Zn O Ga O Pb Se Pb Se Pb Se Pb Se Pb Se Pb Se Pb Se Pb Se Pb Se Pb Se Pb Se Pb Se Pb Se Pb Se Pb Se Pb Se", "substrate_atoms": 63, "positions_from_the_learned_potential_A": [[1.33, 3.34, 7.12], [5.81, 4.23, 7.59], [4.41, 5.25, 7.51], [2.41, 2.98, 8.59], [5.83, 1.24, 9.44], [0.04, 4.49, 9.52], [4.34, 5.88, 9.31], [1.34, 0.02, 9.75], [2.82, 4.59, 9.66], [2.85, 1.34, 9.53], [5.87, 2.82, 10.59], [1.6, 0.03, 11.63], [4.25, 0.01, 11.47], [2.97, 1.47, 11.62], [2.95, 4.43, 11.62], [4.27, 2.94, 11.71], [1.62, 2.93, 11.71], [5.8, 5.88, 12.67], [2.94, 4.28, 13.6], [2.94, 1.61, 13.6], [1.47, 2.94, 13.7], [4.41, 2.94, 13.7], [-0.0, 1.61, 13.79], [-0.0, 4.28, 13.79], [2.94, -0.0, 14.74], [4.55, 2.94, 15.68], [1.34, 2.94, 15.68], [-0.0, 4.41, 15.78], [-0.0, 1.47, 15.78], [1.34, -0.0, 15.87], [4.55, -0.0, 15.87], [2.94, 2.94, 16.82], [-0.0, 1.34, 17.76], [-0.0, 4.55, 17.76], [4.41, -0.0, 17.86], [1.47, -0.0, 17.86], [2.94, 4.55, 17.95], [2.94, 1.34, 17.95], [0.0, 2.94, 18.9], [1.61, -0.0, 19.84], [4.28, -0.0, 19.84], [2.94, 1.47, 19.94], [2.94, 4.41, 19.94], [4.28, 2.94, 20.03], [1.61, 2.94, 20.03], [0.0, 5.82, 20.95], [2.95, 4.27, 21.94], [2.95, 1.63, 21.93], [1.47, 2.96, 22.01], [4.42, 2.95, 21.99], [5.88, 1.6, 22.04], [5.87, 4.25, 22.17], [3.08, 0.01, 22.99], [4.55, 2.86, 24.09], [1.29, 2.84, 24.03], [5.8, 4.37, 24.23], [5.88, 1.35, 23.92], [1.42, 5.86, 24.11], [4.62, 5.88, 24.18], [2.92, 2.63, 25.12], [0.38, 4.55, 26.1], [1.9, 5.56, 25.9], [2.6, 1.26, 26.38], [3.14, 3.9, 50.48], [3.14, 0.95, 50.46], [3.14, 0.95, 47.52], [3.15, 3.89, 47.54], [3.14, 3.9, 44.32], [3.14, 0.95, 44.32], [3.14, 0.95, 41.22], [3.14, 3.9, 41.22], [3.14, 3.9, 38.11], [3.14, 0.95, 38.11], [3.14, 0.95, 35.01], [3.14, 3.9, 35.01], [3.13, 3.9, 32.03], [3.13, 0.95, 32.01], [3.09, 1.25, 28.59], [3.17, 4.15, 27.5], [0.19, 0.95, 50.48], [0.2, 3.9, 50.46], [0.2, 3.89, 47.52], [0.2, 0.95, 47.54], [0.2, 0.95, 44.32], [0.2, 3.9, 44.32], [0.2, 3.9, 41.22], [0.2, 0.95, 41.22], [0.2, 0.95, 38.11], [0.2, 3.9, 38.11], [0.2, 3.9, 35.01], [0.2, 0.95, 35.01], [0.19, 0.94, 31.75], [0.2, 3.88, 31.99], [0.14, 4.03, 28.28], [0.21, 0.97, 28.84]], "relaxed_positions_A": [[1.33, 3.34, 7.12], [5.81, 4.23, 7.59], [4.41, 5.25, 7.51], [2.41, 2.98, 8.59], [5.83, 1.24, 9.44], [0.04, 4.49, 9.52], [4.34, 5.88, 9.31], [1.34, 0.02, 9.75], [2.82, 4.59, 9.66], [2.85, 1.34, 9.53], [5.87, 2.82, 10.59], [1.6, 0.03, 11.63], [4.25, 0.01, 11.47], [2.97, 1.47, 11.62], [2.95, 4.43, 11.62], [4.27, 2.94, 11.71], [1.62, 2.93, 11.71], [5.8, 5.88, 12.67], [2.94, 4.28, 13.6], [2.94, 1.61, 13.6], [1.47, 2.94, 13.7], [4.41, 2.94, 13.7], [0.0, 1.61, 13.79], [0.0, 4.28, 13.79], [2.94, 0.0, 14.74], [4.55, 2.94, 15.68], [1.34, 2.94, 15.68], [0.0, 4.41, 15.78], [0.0, 1.47, 15.78], [1.34, 0.0, 15.87], [4.55, 0.0, 15.87], [2.94, 2.94, 16.82], [0.0, 1.34, 17.76], [0.0, 4.55, 17.76], [4.41, 0.0, 17.86], [1.47, 0.0, 17.86], [2.94, 4.55, 17.95], [2.94, 1.34, 17.95], [0.0, 2.94, 18.9], [1.61, 0.0, 19.84], [4.28, 0.0, 19.84], [2.94, 1.47, 19.94], [2.94, 4.41, 19.94], [4.28, 2.94, 20.03], [1.61, 2.94, 20.03], [0.0, 5.82, 20.97], [2.95, 4.27, 21.93], [2.95, 1.62, 21.92], [1.47, 2.96, 22.03], [4.42, 2.95, 22.01], [5.88, 1.6, 22.03], [5.88, 4.24, 22.15], [3.05, 0.01, 23.03], [4.54, 2.86, 24.06], [1.3, 2.84, 24.02], [5.8, 4.36, 24.24], [5.88, 1.35, 23.92], [1.39, 5.85, 24.13], [4.63, 5.87, 24.14], [2.93, 2.68, 25.16], [0.35, 4.5, 26.08], [1.82, 5.59, 25.97], [2.67, 1.23, 26.34], [3.11, 3.89, 50.33], [3.12, 0.95, 50.31], [3.12, 0.94, 47.38], [3.13, 3.88, 47.39], [3.12, 3.89, 44.18], [3.12, 0.95, 44.18], [3.12, 0.95, 41.07], [3.12, 3.89, 41.07], [3.12, 3.89, 37.96], [3.12, 0.95, 37.96], [3.12, 0.95, 34.86], [3.12, 3.89, 34.86], [3.11, 3.9, 31.93], [3.11, 0.94, 31.86], [3.12, 1.26, 28.58], [3.16, 4.12, 27.46], [0.17, 0.95, 50.33], [0.18, 3.89, 50.31], [0.18, 3.88, 47.38], [0.18, 0.94, 47.39], [0.18, 0.95, 44.18], [0.18, 3.89, 44.18], [0.18, 3.89, 41.07], [0.18, 0.95, 41.07], [0.18, 0.95, 37.96], [0.18, 3.89, 37.96], [0.18, 3.89, 34.86], [0.18, 0.95, 34.86], [0.17, 0.96, 31.67], [0.17, 3.9, 31.78], [0.12, 4.01, 28.33], [0.21, 0.99, 28.62]], "largest_force_eV_per_A": 0.059}, "notes_on_the_results": {"warnings": ["ZnGa₂O₄'s bare levels, and so the dipole, are those of its partly filled plane, and may be far from a real surface's. So may the line-up, where the crystals hardly bond.", "Spin–orbit coupling may close or invert PbSe's gap, so its edges may be out by a few tenths of an eV.", "The joined cell has rearranged, moving an atom of Se in PbSe by 1.2 Å, and another search could end elsewhere.", "Alone, the slab of ZnGa₂O₄ has rearranged, moving an atom of O by 2.9 Å. Its bare levels are that slab's, and the work is measured against it.", "The method joins the film to the table's slab again only where under 0.5 J/m² of work is left, so this joined cell is the search's own, and may not be the lowest. A lower one would have a higher work, and could have another line-up and dipole.", "The comparison with measurements had each search's own bare slabs and joined cell, so it doesn't test a work that is found this way.", "The comparison with measurements had no search of the whole zone, and took every spin–orbit shift from r²SCAN, so it doesn't test how the edges of PbSe are found here."], "why_null": "Values of valence_offset_eV, conduction_offset_eV, work_of_separation_J_per_m2, shortest_distance_across_A, interface_dipole_eV, alignment, other_endings and bonding that aren't known to be sound are left out."}, "run_times": ["structure search with the learned potential PET-MAD and D3 (95 atoms): 354 s on 16 vCPUs (AMD EPYC).", "r²SCAN+rVV10 potentials and edges of a bulk crystal in our DFT code, 2 runs (2 to 14 atoms): 4 s each on 16 vCPUs (AMD EPYC).", "HSE06 band edges of a bulk crystal in our DFT code, 2 runs (2 to 14 atoms): 6 to 18 s each on 16 vCPUs (AMD EPYC, Intel Xeon).", "r²SCAN+rVV10 relaxation of a slab in our DFT code, 5 runs (32 to 95 atoms): 50 to 697 s each on 16 vCPUs (AMD EPYC).", "r²SCAN+rVV10 single point of a slab in our DFT code, 5 runs (32 to 95 atoms): 24 to 196 s each on 16 vCPUs (AMD EPYC, Intel Xeon).", "r²SCAN+rVV10 single point of the table's slab in our DFT code (63 atoms): 33 s on 16 vCPUs (Intel Xeon).", "HSE06 band edges of ZnGa₂O₄, at listed points and over the zone, in our DFT code (14 atoms): 19 s on 16 vCPUs (AMD EPYC).", "HSE06 band edges of PbSe, at listed points and over the zone, in our DFT code (2 atoms): 9 s on 16 vCPUs (Intel Xeon).", "HSE06 band edges of PbSe over the zone, without and with spin–orbit coupling, each started from r²SCAN, in our DFT code (2 atoms): 41 s on 16 vCPUs (Intel Xeon)."]}